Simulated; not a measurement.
{"title": "Cl dissolved in WSi₂, between its sites and at its vacancies", "series": ["Cl in silicides, at vacancies", "Cl in silicides, between the sites", "Light impurities in WSi₂, at Si vacancies", "Light impurities in WSi₂, at W vacancies", "Light impurities in WSi₂, between the sites"], "method": "Plane-wave PAW DFT in VASP 6.6.1, in a neutral periodic cell of the ideal crystal, of fixed size, with no spin–orbit coupling. The supercells have no spin, though PBEsol tested the guest's main structures for a moment. The learned potentials PET-OMat-S 1.0 and PET-MAD-S 1.6 proposed structures and shaped the optimiser's steps, and give none of the values. r²SCAN relaxed them with quicker settings: a coarse 2×2×2 k-mesh, a smearing of 0.2 eV, a cutoff of 400 eV, and softer PAW datasets, some with fewer semicore shells. Those also gave the guest's force constants, by central differences with the host held still. Its final energies are single points at 500 eV, with the recommended or harder datasets, on a 4×4×4 mesh in the coarse mesh's density (Harris's energy), extrapolated from a smearing of 0.1 eV to none. For those each structure was given any symmetry that it had within 0.1 Å, and stretched to those datasets' lattice, which was relaxed at 800 eV. r²SCAN+rVV10, PBEsol and RPBE gave single points at those structures on the coarse mesh, stretched to each one's own lattice (for r²SCAN+rVV10 only to first order, by the pressure), and take r²SCAN's correction for the mesh and its force constants. Each relaxed its own gases and elements.", "search": "Each potential relaxed the guest from starts all over the crystal and within 2.8 Å of each vacancy, and shook the lowest forms. Forms with a neighbour of another element in the vacancy, and the guest at that neighbour's site, were also sought. r²SCAN screened the unlike low ones by single points, and relaxed the likeliest. A lower form can be missed, and the guest meets no other defect or guest. Twenty random cases were searched again, harder and from another seed but with the same potentials. They gave no lower interstitial, and one trap that was 0.04 eV lower. ", "definitions": "A solution energy is that of putting one guest atom in the crystal, in the lowest form found, and is positive where that costs energy. It's static unless it has the zero-point energies, of the guest and the gas alone. At a vacancy the guest may take the empty site or lie beside it, and the removed atom joins its own pure element (diamond-cubic Si; body-centred cubic W), so those energies are lower in a crystal that is poor in that element, and the sites are not for one equilibrium. A binding energy is that gained when an interstitial guest meets a vacancy that is already there. A solubility is the guests per host atom in equilibrium with 1 bar of each named gas, for an ideal gas and guests that don't meet. Above about −2 it only says how far the guest's activity must fall for the solution to be dilute, and any compound that the guest forms with the host would cap it. Values at a temperature count the guest's own harmonic vibrations and its equivalent places, but not the host's vibrations, expansion, melting or changes of phase, which can be worth a decade or two. A relaxation volume is the defect's swelling of the crystal at a fixed shape: the rise in the cell's pressure times its volume, over the bulk modulus for an even scaling of the perfect crystal. A free crystal's can differ much where the crystal is anisotropic or its atoms shift under pressure, and a small one even in sign. The strain energy is roughly what the even swelling would release, and hasn't been taken off.", "known_errors": "We found no sound measurement for this sort of guest and host, so these values are unchecked. In tests, a still finer mesh moved solution and binding energies by up to 0.07 eV (6%) in eight cases, harder datasets at 600 eV by up to 0.04 eV (1%) in six, and a self-consistent density moved five solution energies by up to 0.03 eV (1%). Seventeen metals' vacancies were within 3% of a second program's. The fine mesh's own correction can be 0.6 eV (20 to 60%), so the other methods, which borrow it, aren't wholly independent. The cell's size wasn't tested. Relaxation volumes come from the coarse mesh, and were up to 12% off for five interstitials, and probably about 20% for copper's vacancy, though one doubtful test gave 50%.", "doubts": ["Some of these results are doubtful; see the notes after them."], "host": {"name": "WSi₂", "structure": "tetragonal MoSi₂ type", "space_group": "I4/mmm (139)", "r²SCAN lattice constants, Å": [3.213, 3.213, 7.805], "r²SCAN bulk modulus, under a uniform stretch with no relaxation, GPa": 238, "supercell": "192 sites, about 15 Å or more from their images", "formation energy, eV per atom": {"r²SCAN": -0.3, "r²SCAN+rVV10": -0.33, "PBEsol": -0.45, "RPBE": -0.31}, "r²SCAN mean Bader charges, e": {"W": 0.08, "Si": -0.04}}, "forms": {"as an interstitial": {"solution energy, eV": {"from Cl₂ gas": {"static": {"r²SCAN": 8.88, "r²SCAN+rVV10": 8.76, "PBEsol": 8.11, "RPBE": 8.56}, "with zero-point energies": {"r²SCAN": 8.94, "r²SCAN+rVV10": 8.82, "PBEsol": 8.16, "RPBE": 8.61}}, "from HCl, leaving H₂": {"static": {"r²SCAN": 9.86, "r²SCAN+rVV10": 9.73, "PBEsol": 9.05, "RPBE": 9.46}, "with zero-point energies": {"r²SCAN": 9.88, "r²SCAN+rVV10": 9.75, "PBEsol": 9.07, "RPBE": 9.49}}}, "agreement": "r²SCAN, r²SCAN+rVV10, PBEsol and RPBE put the static solution energy from Cl₂ gas from 8.11 to 8.88 eV, a spread of 9% of r²SCAN's value.", "log₁₀ of the solubility in this form": {"under Cl₂": {"100 °C": {"r²SCAN": -125.4, "r²SCAN+rVV10": -123.8, "PBEsol": -115.0, "RPBE": -121.0}, "400 °C": {"r²SCAN": -71.7, "r²SCAN+rVV10": -70.8, "PBEsol": -65.9, "RPBE": -69.3}, "800 °C": {"r²SCAN": -46.7, "r²SCAN+rVV10": -46.2, "PBEsol": -43.1, "RPBE": -45.2}}, "under HCl and H₂": {"100 °C": {"r²SCAN": -138.7, "r²SCAN+rVV10": -137.0, "PBEsol": -127.8, "RPBE": -133.5}, "400 °C": {"r²SCAN": -79.3, "r²SCAN+rVV10": -78.3, "PBEsol": -73.2, "RPBE": -76.4}, "800 °C": {"r²SCAN": -51.6, "r²SCAN+rVV10": -51.0, "PBEsol": -47.8, "RPBE": -49.8}}}, "r²SCAN's lowest form": {"form": "The guest lies 1.66 Å from the nearest site, which is one of Si.", "guest's nearest atoms' distances, Å": {"W": [2.19, 2.19], "Si": [2.2, 2.2, 2.57, 2.57, 2.71, 2.71]}, "guest's Bader charge, e": -1.19, "guest's Bader volume, Å³": 13.6, "quanta of the guest's vibrations, meV": [31, 49, 66], "relaxation volume, Å³": 25.2, "strain energy of the fixed cell, eV": 0.18, "atoms around the guest (x y z from it, Å)": "W 0.00 -1.93 -1.04; W 0.00 1.93 -1.04; Si 2.10 0.00 0.64; Si -2.10 0.00 0.64; Si 0.00 1.77 1.87; Si 0.00 -1.77 1.87; Si 1.57 0.00 -2.21; Si -1.57 0.00 -2.21; W 1.62 0.00 3.05; W -1.62 0.00 3.05"}}, "at the Si vacancy": {"lone vacancy's formation energy, eV": {"r²SCAN": 1.92, "r²SCAN+rVV10": 2.06, "PBEsol": 2.23, "RPBE": 1.74}, "solution energy, with the making of the vacancy, eV": {"from Cl₂ gas": {"static": {"r²SCAN": 4.14, "r²SCAN+rVV10": 4.0, "PBEsol": 3.73, "RPBE": 4.13}, "with zero-point energies": {"r²SCAN": 4.17, "r²SCAN+rVV10": 4.04, "PBEsol": 3.76, "RPBE": 4.16}}, "from HCl, leaving H₂": {"static": {"r²SCAN": 5.12, "r²SCAN+rVV10": 4.97, "PBEsol": 4.67, "RPBE": 5.04}, "with zero-point energies": {"r²SCAN": 5.12, "r²SCAN+rVV10": 4.97, "PBEsol": 4.66, "RPBE": 5.04}}}, "binding energy, eV": {"static": {"r²SCAN": 6.66, "r²SCAN+rVV10": 6.81, "PBEsol": 6.61, "RPBE": 6.17}, "with zero-point energies": {"r²SCAN": 6.69, "r²SCAN+rVV10": 6.84, "PBEsol": 6.64, "RPBE": 6.19}}, "agreement": "r²SCAN, r²SCAN+rVV10, PBEsol and RPBE put the static binding energy from 6.17 to 6.81 eV, a spread of 10% of r²SCAN's value.", "log₁₀ of the vacancies per host atom that would trap half of the guests": {"100 °C": {"r²SCAN": -90.4, "r²SCAN+rVV10": -92.4, "PBEsol": -89.8, "RPBE": -83.8}, "400 °C": {"r²SCAN": -50.3, "r²SCAN+rVV10": -51.4, "PBEsol": -49.9, "RPBE": -46.6}, "800 °C": {"r²SCAN": -31.7, "r²SCAN+rVV10": -32.4, "PBEsol": -31.4, "RPBE": -29.3}}, "in r²SCAN": {"form": "The guest is on a site of Si, 0.23 Å from its centre.", "guest's nearest atoms' distances, Å": {"W": [2.4, 2.8, 2.8, 2.8, 2.8], "Si": [2.63, 2.63, 2.63, 2.63, 2.83]}, "guest's Bader charge, e": -0.71, "guest's Bader volume, Å³": 14.4, "quanta of the guest's vibrations, meV": [30, 30, 36], "relaxation volume, Å³": 5.8, "strain energy of the fixed cell, eV": 0.01, "atoms around the guest (x y z from it, Å)": "W 0.00 0.00 -2.40; Si 1.69 -1.69 -1.11; Si 1.69 1.69 -1.11; Si -1.69 1.69 -1.11; Si -1.69 -1.69 -1.11; W 1.65 -1.65 1.55; W 1.65 1.65 1.55; W -1.65 -1.65 1.55; W -1.65 1.65 1.55; Si 0.00 0.00 2.83; Si 0.00 3.19 0.24; Si 0.00 -3.19 0.24; Si 3.19 0.00 0.24; Si -3.19 0.00 0.24"}}, "at the W vacancy": {"lone vacancy's formation energy, eV": {"r²SCAN": 3.23, "r²SCAN+rVV10": 3.31, "PBEsol": 3.13, "RPBE": 2.85}, "solution energy, with the making of the vacancy, eV": {"from Cl₂ gas": {"static": {"r²SCAN": 6.04, "r²SCAN+rVV10": 5.9, "PBEsol": 5.5, "RPBE": 5.9}, "with zero-point energies": {"r²SCAN": 6.07, "r²SCAN+rVV10": 5.93, "PBEsol": 5.53, "RPBE": 5.94}}, "from HCl, leaving H₂": {"static": {"r²SCAN": 7.01, "r²SCAN+rVV10": 6.86, "PBEsol": 6.43, "RPBE": 6.81}, "with zero-point energies": {"r²SCAN": 7.02, "r²SCAN+rVV10": 6.87, "PBEsol": 6.44, "RPBE": 6.82}}}, "binding energy, eV": {"static": {"r²SCAN": 6.07, "r²SCAN+rVV10": 6.18, "PBEsol": 5.75, "RPBE": 5.5}, "with zero-point energies": {"r²SCAN": 6.09, "r²SCAN+rVV10": 6.2, "PBEsol": 5.77, "RPBE": 5.52}}, "agreement": "r²SCAN, r²SCAN+rVV10, PBEsol and RPBE put the static binding energy from 5.50 to 6.18 eV, a spread of 11% of r²SCAN's value.", "log₁₀ of the vacancies per host atom that would trap half of the guests": {"100 °C": {"r²SCAN": -82.6, "r²SCAN+rVV10": -84.0, "PBEsol": -78.2, "RPBE": -74.9}, "400 °C": {"r²SCAN": -46.0, "r²SCAN+rVV10": -46.8, "PBEsol": -43.6, "RPBE": -41.7}, "800 °C": {"r²SCAN": -29.1, "r²SCAN+rVV10": -29.6, "PBEsol": -27.5, "RPBE": -26.4}}, "in r²SCAN": {"form": "The guest lies 0.9 Å from the nearest site, which is one of W. Site with no atom of its own within 0.7 Å: W (0.9 Å from the guest).", "guest's nearest atoms' distances, Å": {"Si": [2.07, 2.46, 2.46, 2.46, 2.46]}, "guest's Bader charge, e": -1.04, "guest's Bader volume, Å³": 15.9, "quanta of the guest's vibrations, meV": [29, 29, 50], "relaxation volume, Å³": 9.3, "strain energy of the fixed cell, eV": 0.02, "atoms around the guest (x y z from it, Å)": "Si 0.00 0.00 -2.07; Si 1.72 -1.72 -0.36; Si 1.72 1.72 -0.36; Si -1.72 1.72 -0.36; Si -1.72 -1.72 -0.36; Si 1.58 1.58 2.14; Si 1.58 -1.58 2.14; Si -1.58 -1.58 2.14; Si -1.58 1.58 2.14; W 0.00 3.25 0.91; W 0.00 -3.25 0.91; W 3.25 0.00 0.91; W -3.25 0.00 0.91; Si 0.00 0.00 3.47"}}}, "notes_on_the_results": {"doubts": ["Vacancies' energies converge slowly with the cell's size in MoSi₂ and WSi₂. "]}, "run_times": ["a perfect crystal, relaxed in r²SCAN in VASP, 4 runs (1 to 3 atoms): 74 to 657 s each on 32 vCPUs (AMD EPYC, Intel Xeon).", "a perfect crystal, relaxed in PBEsol in VASP, 3 runs (1 to 3 atoms): 35 to 256 s each on 32 vCPUs (AMD EPYC).", "a perfect crystal, relaxed in RPBE in VASP, 3 runs (1 to 3 atoms): 33 to 394 s each on 32 vCPUs (AMD EPYC, Intel Xeon).", "a perfect crystal, relaxed in r²SCAN+rVV10 in VASP, 3 runs (1 to 3 atoms): 73 to 430 s each on 32 vCPUs (AMD EPYC).", "a reference gas, relaxed in r²SCAN in VASP, with its vibrations, 3 runs (2 atoms): 197 to 272 s each on 16 vCPUs (AMD EPYC).", "a reference gas, relaxed in PBEsol in VASP, with its vibrations, 3 runs (2 atoms): 118 to 195 s each on 16 vCPUs (AMD EPYC).", "a reference gas, relaxed in RPBE in VASP, with its vibrations, 3 runs (2 atoms): 90 to 118 s each on 16 vCPUs (AMD EPYC).", "a reference gas, relaxed in r²SCAN+rVV10 in VASP, with its vibrations, 3 runs (2 atoms): 550 to 918 s each on 16 vCPUs (AMD EPYC).", "single points in r²SCAN and r²SCAN+rVV10 in VASP, with Bader charges by critic2, and r²SCAN's levels on the fine mesh, 12 runs (191 to 193 atoms): 4,485 to 10,853 s each on 32 vCPUs (AMD EPYC, Intel Xeon).", "a PBEsol single point in VASP, on the coarse mesh, 12 runs (191 to 193 atoms): 1,401 to 4,502 s each on 16 vCPUs (AMD EPYC, Intel Xeon).", "a RPBE single point in VASP, on the coarse mesh, 12 runs (191 to 193 atoms): 1,299 to 3,110 s each on 16 vCPUs (AMD EPYC, Intel Xeon).", "a search for forms and paths with the learned potential PET-OMat-S 1.0, which only proposes structures (193 atoms): 1,065 s on 8 vCPUs (AMD EPYC).", "a search for forms and paths with the learned potential PET-MAD-S 1.6, which only proposes structures (193 atoms): 6,969 s on 8 vCPUs (Intel Xeon).", "the choice of the next runs, with any further paths from the learned potential PET-OMat-S 1.0, 11 runs: 2 to 233 s each on 4 vCPUs (AMD EPYC, Intel Xeon).", "a r²SCAN single point in VASP, to screen a proposed structure, 42 runs (191 to 193 atoms): 1,103 to 2,860 s each on 16 vCPUs (AMD EPYC, Intel Xeon).", "a r²SCAN relaxation in VASP, with the guest's force constants, 3 runs (192 to 193 atoms): 5,089 to 16,453 s each on 32 vCPUs (AMD EPYC, Intel Xeon).", "a r²SCAN search for a saddle in VASP, with the guest's force constants and a descent to its ends, 10 runs (193 atoms): 3,170 to 29,454 s each on 32 vCPUs (AMD EPYC, Intel Xeon).", "a r²SCAN search for a saddle in VASP, from an elastic band, with the guest's force constants and a descent to its ends (193 atoms): 21,060 s on 32 vCPUs (AMD EPYC).", "PBEsol single points in VASP, with and without spin, 4 runs (192 to 193 atoms): 4,147 to 4,515 s each on 16 vCPUs (Intel Xeon).", "a search for single sites' forms with the learned potential PET-MAD-S 1.6, which only proposes structures, 2 runs (191 atoms): 681 to 781 s each on 4 vCPUs (AMD EPYC).", "a search for single sites' forms with the learned potential PET-OMat-S 1.0, which only proposes structures, 2 runs (191 atoms): 426 to 678 s each on 4 vCPUs (AMD EPYC).", "a r²SCAN relaxation in VASP, 2 runs (191 atoms): 2,045 to 2,592 s each on 32 vCPUs (AMD EPYC).", "a search for the guest's forms at a vacancy with the learned potential PET-OMat-S 1.0, which only proposes structures, 4 runs (192 atoms): 244 to 283 s each on 8 vCPUs (AMD EPYC, Intel Xeon).", "a search for the guest's forms at a vacancy with the learned potential PET-MAD-S 1.6, which only proposes structures, 2 runs (192 atoms): 336 to 451 s each on 8 vCPUs (AMD EPYC, Intel Xeon)."]}